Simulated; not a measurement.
{"reaction": "Al(CH3)2Cl + SiHCl3 → Al(SiCl3)(CH3)2 + HCl", "what": "Silylation in the gas: the SiCl3 of SiHCl3 takes the place of Cl on Al, and that leaves with its H.", "about": "One reaction of two uncharged molecules in the gas. The first is a precursor for atomic layer or chemical vapour deposition, a fragment of one or the product of its earlier exchanges, and the other a co-reactant, etchant, by-product or radical that it may meet. Such reactions run where doses overlap, and are only analogues of those on a surface. The reaction was listed by rule, so the same pair may react faster in another way, and its molecules may never have been made. Each is taken as a monomer, though some, such as BH3 and many of Al's, dimerise. Formulas show which atoms are joined, and no multiple bonds.", "method": {"program": "PySCF 2.15.1, in Gaussian basis sets with density fitting. Elements beyond Kr have scalar-relativistic core potentials, and lighter ones no relativity.", "search": "The learned potential OrbMol-v2 searched each molecule's shapes, conformers and spins. It sought the path from random guesses with the bonds half made, and by drawing the free molecules together, and followed each saddle down on both sides. Isomers of one complex are taken to interconvert freely.", "structures": "The lowest few forms of each molecule and the lowest path's saddles were relaxed in ωB97X-D3(BJ), in def2-TZVP with def2-SVP on C and H. So were that path's intermediates, and the reactants' complex and the deepest one where the potential binds them by over 34 kJ/mol, in one whole spin. That functional also gave the harmonic vibrations (by finite differences), the dipoles, the Mayer bond orders and the Hirshfeld charges, whose free atoms are spherical, spin-restricted Hartree–Fock ones.", "energies": "Single points on those structures in def2-TZVPD, with no counterpoise correction. ωB97M-V is the main method, and each molecule has the spin that is lowest in it. Open shells are unrestricted, and so is a singlet saddle, pair's complex or molecule with a partly filled d shell, where ωB97X-D3(BJ) finds that lower. Those states were tested for stability only in that functional, from which the others start. The d⁰ molecules of Cr, Ru and Os were tested too, unless a doubt says otherwise, but are taken as open shells only where all four functionals prefer that by 8 kJ/mol or more, since exact exchange favours it. Other singlet molecules are restricted and untested. r²SCAN has no exact exchange, and usually puts barriers too low. Spin–orbit coupling is left out, but for the levels of free O, OH and halogen atoms, which are from separate first-order PBE0 runs in our DFT code.", "CCSD(T)": "On restricted Hartree–Fock orbitals with a frozen core, in def2-TZVPP, plus MP2's change on going to def2-QZVPP. It isn't extrapolated to a complete basis. Transition metals' outer s and p shells, and the d shells of Ga to Br and In to I, are correlated in these valence bases with no counterpoise correction, which overbinds their saddles and complexes (by up to 26 kJ/mol, or 39%, in a few tests in MP2).", "thermal_terms": "Ideal gases at 1 bar, of rigid rotors with unscaled harmonic vibrations, each in one conformer. The entropy of modes under about 100 cm⁻¹ is damped by Grimme's formula. All the methods share these terms.", "rates": "Transition-state theory from the free reactants over each saddle, with Eckart's tunnelling. That is in series with their meeting, as hard spheres 5 Å across, and with the products' parting, by detailed balance with such a meeting (or for a single product, with its falling apart at kT/h). They're forward rates, in the limit of high pressure, with any complex in a steady state. An error of 10 kJ/mol changes one eightfold at 300 °C. The shared entropies' error can be tenfold too, and isn't in the spread."}, "known_errors": ["Against measurements on small molecules, ωB97M-V missed three of our five marks. Its reaction enthalpies are off by 7 kJ/mol on average (8%) in 27 cases with no transition metal, which passed, and by 20 (24%) in 14 with one, which missed. Its 16 rates of abstraction are off threefold on average, which passed. Its 12 other rates are off twentyfold, and their changes between like cases by 106%, which missed. The worst are its only two of transition metals: Ti(NMe2)4 with NH3 is ten million times too slow, for no known reason, and Fe(CO)4 with H2, which changes spin, 20,000 times too fast. Its 20 activation energies are off by 7 kJ/mol (42%), which missed. In that order CCSD(T), which lacks that Ti case, is off by 6%, 16%, elevenfold, eightfold and 21%. Four more cases have no calculated rate. Nearly all the rates are of silanes and germanes, and none is of Mo, W, Ru, Rh or Ir, nor of an exchange between centres, a silylation, an addition to an oxo or a transfer of O.", "In 47 random cases with a rate, most of them small, a separate search from other random starts gave one over ten times higher in 1 (2%), by 300,000 times, and over ten times lower in 2.", "DFT refines only the potential's lowest saddle for a stage, unless that fails. "], "molecules": {"Al(CH3)2Cl": {"spin": "singlet", "reacting_bonds": ["Al–Cl 2.11 Å, order 1.14"], "charges_e": ["Al +0.58"], "dipole_D": 2.18, "symmetry_number": 2}, "SiHCl3": {"spin": "singlet", "reacting_bonds": ["H–Si 1.47 Å, order 0.94"], "dipole_D": 0.83, "symmetry_number": 3}, "Al(SiCl3)(CH3)2": {"spin": "singlet", "reacting_bonds": ["Al–Si 2.44 Å, order 0.79"], "charges_e": ["Al +0.52"], "dipole_D": 3.38, "symmetry_number": 2}, "HCl": {"spin": "singlet", "reacting_bonds": ["H–Cl 1.28 Å, order 0.99"], "dipole_D": 1.26, "symmetry_number": 1}}, "reaction_enthalpy_at_298_K_kJ_mol": {"ωB97M-V": 162.6, "PW6B95-D3(BJ)": 154.5, "PBE0-D3(BJ)": 146.6, "r²SCAN-D4": 160.2, "CCSD(T)": 160.1, "range": "16.0 kJ/mol, 10% of their mean size", "signs": "agree"}, "of_which_zero_point_kJ_mol": -7.4, "reaction_entropy_at_298_K_J_mol_K": -11.3, "ωB97M-V_reaction_free_energy_at_1_bar_kJ_mol": {"100 °C": 167.7, "200 °C": 170.1, "300 °C": 172.4, "400 °C": 174.8}, "paths": [{"whole_spin": "singlet", "tries": 128, "path": "The lowest found. A lower one may exist.", "stages": [{"saddle_between": "the reactants' complex and the products' complex, by descents on the potential, whose saddle is like this one", "imaginary_mode_cm-1": "477i", "enthalpy_over_the_free_reactants_at_298_K_kJ_mol": {"ωB97M-V": 161.2, "PW6B95-D3(BJ)": 146.2, "PBE0-D3(BJ)": 130.1, "r²SCAN-D4": 135.3, "CCSD(T)": 166.5, "range": "36.4 kJ/mol, 25% of their mean size", "signs": "agree"}, "of_which_zero_point_kJ_mol": -5.7, "entropy_at_298_K_J_mol_K": -165.7, "parting": ["Al–Cl 2.43 Å, order 0.51", "H–Si 2.06 Å, order 0.23"], "forming": ["Al–Si 2.55 Å, order 0.53", "H–Cl 1.43 Å, order 0.59"], "charge_on_the_first_reactants_atoms_e": 0.06, "structure_Å": "Al 0.00 0.00 0.00; C 1.81 0.20 0.66; H 1.85 0.14 1.76; H 2.23 1.18 0.36; H 2.47 -0.58 0.25; C -0.77 0.00 -1.78; H -1.86 -0.19 -1.75; H -0.31 -0.79 -2.41; H -0.61 0.96 -2.28; Cl -1.33 1.59 1.27; Cl -3.06 -2.38 1.04; Si -1.10 -1.87 1.33; H -1.35 0.17 1.41; Cl -0.67 -2.17 3.31; Cl 0.04 -3.23 0.26"}], "lowest_complexes_found": [{"what": "the products' complex", "enthalpy_over_the_free_reactants_at_298_K_kJ_mol": {"ωB97M-V": 117.0, "PW6B95-D3(BJ)": 108.7, "PBE0-D3(BJ)": 96.7, "r²SCAN-D4": 110.5, "range": "20.3 kJ/mol, 19% of their mean size", "signs": "agree"}, "entropy_at_298_K_J_mol_K": -148.8, "parting": ["Al–Cl 2.54 Å, order 0.37", "H–Si 2.90 Å, order 0.00"], "forming": ["Al–Si 2.46 Å, order 0.74", "H–Cl 1.31 Å, order 0.87"], "charge_on_the_first_reactants_atoms_e": 0.07}]}], "rates": {"°C": [100, 200, 300, 400], "log10_rate_constant_cm3_per_molecule_and_s": {"ωB97M-V": [-37.7, -32.9, -29.7, -27.4], "PW6B95-D3(BJ)": [-35.7, -31.2, -28.3, -26.2], "PBE0-D3(BJ)": [-33.4, -29.4, -26.8, -25.0], "r²SCAN-D4": [-34.1, -30.0, -27.3, -25.4], "CCSD(T)": [-38.4, -33.4, -30.1, -27.8], "range": [5.0, 4.0, 3.3, 2.8]}, "ωB97M-V_log10_chance_per_collision": [-28.2, -23.4, -20.2, -18.0], "ωB97M-V_limited_at_300_°C_by": "a saddle", "ωB97M-V_tunnelling_factor_at_the_highest_saddle": [1.1, 1.1, 1.0, 1.0]}, "run_times": ["search over shapes, conformers and spins, with the learned potential OrbMol-v2, 4 runs (2 to 13 atoms): 10 to 28 s each on 4 vCPUs (AMD EPYC).", "ωB97X-D3(BJ) relaxations and vibrations, and single points in four functionals, in PySCF, 2 runs (2 to 10 atoms): 8 to 141 s each on 4 vCPUs (AMD EPYC).", "ωB97X-D3(BJ) relaxations and vibrations, and single points in four functionals, in PySCF, 2 runs (5 to 13 atoms): 83 to 745 s each on 8 vCPUs (AMD EPYC, Intel Xeon).", "search for a reaction's path, with the learned potential OrbMol-v2, 2 runs (15 atoms): 226 to 435 s each on 16 vCPUs (AMD EPYC, Intel Xeon).", "ωB97X-D3(BJ) saddle search and vibrations, and single points in four functionals, in PySCF (15 atoms): 1,566 s on 8 vCPUs (AMD EPYC).", "ωB97X-D3(BJ) relaxation of a complex, its vibrations, and single points in four functionals, in PySCF (15 atoms): 938 s on 8 vCPUs (AMD EPYC).", "CCSD(T) in a triple-zeta basis, and MP2 in that and a quadruple-zeta one, in PySCF (15 atoms): 2,192 s on 32 vCPUs (AMD EPYC).", "CCSD(T) in a triple-zeta basis, and MP2 in that and a quadruple-zeta one, in PySCF (10 atoms): 167 s on 8 vCPUs (AMD EPYC).", "CCSD(T) in a triple-zeta basis, and MP2 in that and a quadruple-zeta one, in PySCF, 2 runs (2 to 5 atoms): 4 to 143 s each on 4 vCPUs (AMD EPYC).", "CCSD(T) in a triple-zeta basis, and MP2 in that and a quadruple-zeta one, in PySCF (13 atoms): 1,254 s on 16 vCPUs (Intel Xeon)."]}